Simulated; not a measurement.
{"material": "P-3m1 Sb₂Te(0001) on Fm-3m Cs₂PbCl₆(111)", "family": "metals on semiconductors and insulators", "design": {"substrate": "Cs2PbCl6", "film": "Sb2Te", "fit": 1}, "method": "One abrupt interface between two stoichiometric slabs in vacuum, at 0 K, with the film strained to the substrate. Indices are on the axes of each space group's standard setting. Each crystal was relaxed beforehand in r²SCAN+rVV10 in VASP. The learned potential PET-MAD ranked its faces and endings, and with D3 chose the arrangement, and but for magnetic metals and some other magnets set the film's thinning and inner displacements and each slab's far face, which DFT holds as they are. r²SCAN+rVV10 in our DFT code (PAW, 480 eV, dipole correction) relaxed up to 6 Å on each side of the interface, and the same atoms of each slab alone, for up to three pairs of endings. The values are those of the pair with the highest work of separation less the cost of its two cuts, which is the potential's less what the bare slabs gain in DFT. Band edges are those of the unstrained bulk crystals in HSE06, plus any spin–orbit shift from r²SCAN in VASP, lined up by the atoms' potentials in each slab's middle, and followed to the interface along any field there.", "check_against_measurements": {"summary": "The barriers were compared with published measurements on 249 pairs, whatever face was measured and with a pair's two barriers related by its measured gap, and were 0.45 eV off for electrons and 0.53 for holes (root mean square), with the largest misses on wide gaps. Their differences between two substrates under one metal beat predicting none, though for electrons only narrowly without the gaps of over 5 eV, but those between two metals on one substrate didn't: they were 0.44 eV off against 0.38, though 70% of those measured at 0.2 eV or more had the right sign. The works were compared with those of 62 pairs, mostly from liquid drops on ceramics or glass and then raised by 28% (the median by which the solid metals' calculated surface energies exceed their liquids' measured surface tensions), and were 0.76 J/m² too high on average, most of all on nitrides, SiC and diamond, and their differences were worse than predicting none (1.04 against 0.54 J/m²). The dipole is unchecked. Where two metals' barriers were calculated to differ by 0.65 eV or more, the measured difference was typically a third of that, so a ranking of metals is the calculation's, and may not hold in real contacts. The 25 electron barriers that were calculated at 0.6 eV or less, with 1.5 eV or more for holes, were 0.5 eV too low on average. About a fifth of the library was added after this comparison: most of its magnets, ordered alloys and semimetals, every crystal of over 24 atoms, and those with Pr, Nd or a noble gas. Eleven electron barriers with those metals, seven of them Cr's, were then 0.77 eV off, or 0.43 without Cr on BN, which was 2.2 eV too low. Three more were stopped unfinished.", "properties": {"electron barrier": {"bar": "missed, with an error in a change of substrate of 0.63 eV, against a bar of 0.40 and 1.31 for predicting no change", "least_change_taken_as_resolved": "0.65 eV"}, "hole barrier": {"bar": "missed, with an error in a change of substrate of 0.80 eV, against a bar of 0.40 and 1.71 for predicting no change", "least_change_taken_as_resolved": "0.8 eV"}}, "failed": {"a barrier's change between two metals on one substrate": "an error of 0.44 eV, against a bar of 0.40 and 0.38 for predicting no change", "work of separation": "an error in a change of 1.04 J/m², against a bar of 0.45 and 0.54 for predicting no change"}}, "known_limit": "Against measurements of liquid metals on crystals with a gap, this method's works of separation did worse than predicting no change. They are those of ideal, clean faces, and can be many times the measured ones, above all on diamond, SiC and nitrides. Our DFT code often warns that a k-mesh, which is shifted off Γ, lacks the crystal's symmetry. For 107 bulk crystals with that warning, the HSE06 gaps were within 0.1 eV of VASP's. Its effect on the slabs is untested.", "warnings": ["Nothing tests how far the two crystals would react in time, or whether this interface could be grown. Other faces, endings or oxygen contents can give very different values."], "caution": "Some of these results are doubtful; see the notes after them.", "substrate": {"formula": "Cs2PbCl6", "space_group": "Fm-3m", "lattice_lengths_A": [10.377, 10.377, 10.377], "face": "(111)", "cells_in_the_ending": 1, "outer_planes_before_relaxing": "CsCl₃, Pb at 1.5 Å, CsCl₃ at 3.0 Å", "on_the_relaxed_bare_face": "each element's outermost atom lies at a depth of 0.0 Å for Cl, 0.1 Å for Cs and 1.4 Å for Pb", "hse06_gap_eV": 2.42, "r2scan_rvv10_gap_without_spin_orbit_coupling_eV": 1.59, "spin_orbit_coupling_included": true, "bare_ionisation_energy_eV": 7.78, "bare_electron_affinity_eV": 5.35}, "film": {"formula": "Sb2Te", "space_group": "P-3m1", "lattice_lengths_A": [4.316, 4.316, 17.768], "face": "(0001)", "cells_in_the_ending": 1, "outer_planes_before_relaxing": "Sb, Sb at 1.5 Å", "on_the_relaxed_bare_face": "each element's outermost atom lies at a depth of 0.0 Å for Sb and 8.1 Å for Te", "note": "The lattice lengths are the unstrained crystal's, and the bare levels the strained film's.", "bare_work_function_eV": 4.13}, "fit": "3 cells of Sb₂Te(0001) on 1 of Cs₂PbCl₆(111), with [01-10] along [10-1], in 46.6 Å² and 63 atoms; the film is strained by −1.8% and −1.8% in the plane and +3.1% along its normal", "values": {"electron_barrier_eV": 0.38, "hole_barrier_eV": 2.04, "work_of_separation_J_per_m2": 0.32, "shortest_distance_across_A": 3.36, "interface_dipole_eV": -1.61}, "standard_errors": {"electron_barrier_eV": 0.07, "hole_barrier_eV": 0.07, "interface_dipole_eV": 0.07}, "definitions": {"electron_barrier_eV": "The substrate's conduction edge less the Fermi level.", "hole_barrier_eV": "The Fermi level less the substrate's valence edge.", "work_of_separation_J_per_m2": "The energy to part the interface into two relaxed slabs, with the film still strained.", "shortest_distance_across_A": "The shortest distance between an atom of the substrate and one of the film.", "interface_dipole_eV": "How far joining raises the film's levels against the substrate's, from where a common vacuum level puts them.", "standard_errors": "Rough allowances for tied endings, a field in a slab, charge in r²SCAN's bands or a semimetal's gap on the k-mesh. They aren't statistical, and leave out the method's own error."}, "search": ["the learned potential PET-MAD, with D3's dispersion, relaxed 32 placings of 2 pairs of endings, and has a work of separation of 0.33 J/m² for this one", "Cs₂PbCl₆ ends, before relaxing and in one cell of its face, in CsCl₃, Pb at 1.5 Å, CsCl₃ at 3.0 Å", "Sb₂Te ends, before relaxing and in one cell of its face, in Sb, Sb at 1.5 Å"], "other_endings": ["in the same DFT with Sb₂Te ending in Te, Sb at 1.7 Å, which ranks 0.04 J/m² behind: electron barrier 0.19 eV, hole barrier 2.23 eV, dipole −1.41 eV and work of separation 0.27 J/m², with a bare work function of 4.14 eV for Sb₂Te and Te–Cs nearest across (its joined cell's furthest atom, of Cs, moved 0.34 Å; less sure, for charge in r²SCAN's own bands)"], "bonding": "shortest distance across 3.36 Å (Sb–Cl, the film's atom first); contacts within 1.17 times their covalent radii and 0.7 Å of both atoms' shortest: Sb–Cs 2.1 per nm² at 3.67 Å", "structure": {"cell_A": [[7.337, 0.0, 0.0], [-3.669, 6.354, 0.0], [0.0, 0.0, 53.76]], "symbols": "Cs Cl Cl Cl Pb Cl Cl Cl Cs Cs Cl Cl Cl Pb Cl Cl Cl Cs Cs Cl Cl Cl Pb Cl Cl Cl Cs Cs Cl Cl Cl Pb Cl Cl Cl Cs Te Sb Te Sb Te Sb Sb Sb Sb Te Sb Te Sb Te Sb Sb Sb Sb Te Sb Te Sb Te Sb Sb Sb Sb", "substrate_atoms": 36, "positions_from_the_learned_potential_A": [[0.0, 4.24, 7.18], [5.52, 1.05, 7.1], [3.66, 4.27, 7.09], [1.81, 1.05, 7.09], [-0.0, 0.01, 8.53], [-1.88, 5.33, 10.02], [-0.0, 2.07, 10.03], [1.88, 5.33, 10.02], [3.67, 2.12, 10.1], [0.0, 0.0, 13.09], [1.87, 3.16, 13.12], [3.67, 0.04, 13.12], [5.47, 3.16, 13.12], [3.67, 2.12, 14.58], [5.47, 1.08, 16.05], [3.67, 4.2, 16.05], [1.87, 1.08, 16.05], [0.0, 4.24, 16.08], [3.67, 2.12, 19.08], [-1.8, 5.27, 19.11], [0.0, 2.16, 19.11], [1.8, 5.27, 19.11], [0.0, 4.24, 20.58], [1.8, 3.2, 22.04], [-0.0, 6.31, 22.04], [-1.8, 3.2, 22.04], [0.0, 0.0, 22.07], [0.03, 4.23, 25.01], [5.56, 1.02, 25.12], [3.7, 4.29, 25.11], [1.81, 1.05, 25.09], [0.04, 0.01, 26.66], [-1.78, 5.31, 28.21], [0.02, 2.15, 28.21], [1.9, 5.31, 28.27], [3.67, 2.11, 27.64], [-1.04, 2.28, 46.67], [-2.25, 4.4, 44.96], [0.19, 4.4, 42.96], [-1.03, 2.28, 41.0], [-2.26, 4.4, 39.27], [0.19, 4.4, 36.59], [-1.04, 2.28, 35.04], [-2.23, 4.45, 32.7], [0.18, 4.4, 31.07], [2.63, 4.4, 46.67], [5.08, 0.17, 44.96], [0.19, 0.16, 42.96], [2.63, 4.4, 41.0], [5.08, 0.16, 39.27], [0.19, 0.16, 36.59], [2.63, 4.4, 35.03], [5.11, 0.11, 32.69], [0.19, 0.15, 31.08], [2.63, 0.16, 46.67], [1.41, 2.28, 44.96], [3.86, 2.28, 42.96], [2.63, 0.16, 41.0], [1.41, 2.28, 39.27], [3.85, 2.28, 36.59], [2.63, 0.17, 35.03], [1.36, 2.28, 32.68], [3.87, 2.29, 31.29]], "relaxed_positions_A": [[0.0, 4.24, 7.18], [5.52, 1.05, 7.1], [3.66, 4.27, 7.09], [1.81, 1.05, 7.09], [-0.0, 0.01, 8.53], [-1.88, 5.33, 10.02], [-0.0, 2.07, 10.03], [1.88, 5.33, 10.02], [3.67, 2.12, 10.1], [0.0, 0.0, 13.09], [1.87, 3.16, 13.12], [3.67, 0.04, 13.12], [5.47, 3.16, 13.12], [3.67, 2.12, 14.58], [5.47, 1.08, 16.05], [3.67, 4.2, 16.05], [1.87, 1.08, 16.05], [0.0, 4.24, 16.08], [3.67, 2.12, 19.08], [-1.8, 5.27, 19.11], [0.0, 2.16, 19.11], [1.8, 5.27, 19.11], [0.0, 4.24, 20.58], [1.8, 3.2, 22.04], [0.0, 6.31, 22.04], [-1.8, 3.2, 22.04], [0.0, 0.0, 22.07], [0.02, 4.24, 25.04], [5.55, 1.03, 25.09], [3.69, 4.28, 25.09], [1.82, 1.05, 25.06], [0.03, 0.01, 26.64], [-1.75, 5.31, 28.21], [0.02, 2.18, 28.21], [1.88, 5.3, 28.28], [3.68, 2.11, 27.61], [-1.03, 2.28, 46.7], [-2.25, 4.41, 44.99], [0.19, 4.4, 42.99], [-1.03, 2.29, 41.02], [-2.25, 4.4, 39.29], [0.19, 4.4, 36.62], [-1.04, 2.29, 35.07], [-2.23, 4.44, 32.68], [0.17, 4.39, 31.02], [2.64, 4.4, 46.7], [5.09, 0.17, 44.99], [0.19, 0.17, 42.99], [2.64, 4.4, 41.02], [5.08, 0.17, 39.29], [0.19, 0.17, 36.62], [2.64, 4.4, 35.06], [5.1, 0.09, 32.66], [0.18, 0.14, 31.04], [2.64, 0.17, 46.7], [1.42, 2.29, 44.99], [3.86, 2.29, 42.99], [2.64, 0.17, 41.02], [1.42, 2.29, 39.29], [3.86, 2.29, 36.62], [2.64, 0.17, 35.07], [1.34, 2.27, 32.65], [3.86, 2.28, 31.27]], "largest_force_eV_per_A": 0.041}, "notes_on_the_results": {"warnings": ["Sb₂Te has few states at its Fermi level, which its faces, strain or doping can therefore move, and it's calculated without spin–orbit coupling. On this k-mesh its slab shows a gap of 0.14 eV, within which that level is unsure, and the standard errors allow half of it."]}, "run_times": ["structure search with the learned potential PET-MAD and D3 (63 atoms): 99 s on 16 vCPUs (AMD EPYC).", "r²SCAN+rVV10 potentials and edges of a bulk crystal in our DFT code (9 atoms): 6 s on 16 vCPUs (AMD EPYC).", "HSE06 band edges of a bulk crystal in our DFT code (9 atoms): 17 s on 16 vCPUs (Intel Xeon).", "r²SCAN+rVV10 relaxation of a slab in our DFT code, 5 runs (27 to 63 atoms): 61 to 220 s each on 16 vCPUs (Intel Xeon).", "r²SCAN+rVV10 single point of a slab in our DFT code, 2 runs (63 atoms): 215 to 312 s each on 60 vCPUs (AMD EPYC, Intel Xeon).", "r²SCAN+rVV10 single point of a slab in our DFT code, 3 runs (27 to 36 atoms): 88 to 130 s each on 16 vCPUs (Intel Xeon)."]}